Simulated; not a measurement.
{"formula": "MgTi8S16", "space_group": "P-3m1", "property": "orbital make-up of the electronic states", "method": {"name": "r²SCAN+rVV10, with Löwdin's projections of the states", "program": "our DFT code", "known_error": "In our tests on 61 crystals, our DFT code and VASP agreed within 0.05 eV on a centre and 1 point on a share nine times in ten, but another choice of orbitals often changes a share by 10 to 60% of itself, and typically moves a centre by 0.1 eV, or by 0.3 for an early metal's d and 0.7 for a metal's p."}, "notes": ["Our DFT code projects the states on free atoms' orbitals, made orthogonal by Löwdin's method, and our own script averages over energy, so counts and shares are approximate.", "A shell's centre is the mean energy of the middle 80% of its filled states, over all its element's atoms, and its marks are the means around their 10% and 90% points. Its count includes its share of the bonds, so a formally empty shell has one too.", "Energies are from the Fermi level, and states are counted down to −17 eV. A shell may have gaps between its marks, so its centre is a mean and needn't be a level. Weight in a distant band can pull a mark far out, and the centre too.", "Densities of states are of both spins, and are converged to about 5%, except beside narrow peaks and in dips. Those at the Fermi level are averaged over about 0.1 eV, so beside a steep edge they take in its tail.", "The rest of the states lies in shells that aren't named, such as most elements' outer s, or in no orbital, as between the atoms. Most metals' empty p shells aren't projected on, so their neighbours' counts and shares take in part of that weight."], "caution": "The crystal's structure or ground state is in some doubt; see the notes after the results.", "structure": {"cell": {"a": 6.816, "c": 11.847}, "sites": [["Mg", "1a", 0, 0, 0], ["Ti", "2c", 0, 0, 0.2669], ["Ti", "6i", 0.4974, 0.5026, 0.2578], ["S", "2d", "1/3", "2/3", 0.1359], ["S", "2d", "1/3", "2/3", 0.6272], ["S", "6i", 0.166, 0.834, 0.863], ["S", "6i", 0.168, 0.832, 0.3785]], "relaxed_in": "r²SCAN+rVV10", "starting_structure": "a guess, made by putting other elements into another crystal's structure, and relaxing or resizing it with learned potentials"}, "values": {"filled_shells": {"Ti 3d": {"electrons_per_atom": 2.7, "centre_eV": null, "lower_mark_eV": null, "upper_mark_eV": -1.3}, "S 3p": {"electrons_per_atom": 4.6, "centre_eV": -3.59, "lower_mark_eV": -5.4, "upper_mark_eV": -1.9}}, "states_at_the_fermi_level_per_eV_per_atom": 0.43, "mean_states_per_eV_per_atom_in_ranges_from_the_fermi_level": {"−1.5 to 0 eV": 0.15, "−0.3 to 0 eV": 0.26, "0 to 0.3 eV": 0.59, "0 to 1.5 eV": 0.93}, "shares_at_the_fermi_level_percent": {"Ti 3d": 79, "S 3p": 16, "the rest": 5}, "states_at_the_fermi_level_per_eV_per_atom_of_its_element": {"Ti 3d": 1.06, "S 3p": 0.11}}, "ground_state": {"method": "r²SCAN+rVV10", "program": "our DFT code", "energy_above_hull_meV_per_atom": 0, "magnetic_order": "none"}, "notes_on_the_results": {"notes": ["Part of Ti 3d lies far down, among the s bands, which pull its lower mark down to −8.5 eV, and can pull its centre too, which comes out at −3.66 eV, so neither is given as a value.", "Within 1.5 eV of the Fermi level the density of states, per eV and atom and averaged over about 0.1 eV, is highest (2.03) at +1.30 eV. Unaveraged, it is under 0.002, as in a gap or a very light band, from about −0.63 to −0.38 eV.", "The remaining notes are on the crystal's structure and ground state.", "Learned potentials relaxed some other structures of this formula and put them higher, and DFT didn't calculate them, so one may still be lower."]}, "run_times": {"this_property": ["Our DFT code, r²SCAN+rVV10 single point with density of states (25 atoms, 108 k-points, 726-point k-mesh for the density of states): 37 s on 16 vCPUs (AMD EPYC)."]}}